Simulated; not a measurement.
{"formula": "Y6Ir2Ge", "space_group": "Immm", "property": "plasma frequency and Fermi velocity", "method": {"name": "r²SCAN", "program": "The DFT code and BoltzTraP2 26.3.1", "known_error": "In our tests on 28 metals, its plasma frequencies missed the measured ones by 13% in the median and were mostly too high, most of all in the magnets Fe and FeSn, at 1.7 and 2.6 times the measured."}, "notes": ["BoltzTraP2 interpolated the bands from 1530 irreducible k-points. The sums over the Fermi surface are at 300 K, without spin–orbit coupling. The plasma frequency is Drude's, unscreened. All electrons are taken to have one mean free path λ, which isn't calculated. Correlations that make electrons heavier are left out."], "values": {"plasma_frequency_eV": 1.79, "rms_fermi_velocity_1e5_m_per_s": 2.56, "resistivity_times_mean_free_path_1e-16_ohm_m2": 42.8, "lowest_plasma_frequency_eV": 1.66, "highest_plasma_frequency_eV": 1.91, "resistivity_times_mean_free_path_along_best_axis_1e-16_ohm_m2": 34.9, "resistivity_times_mean_free_path_along_worst_axis_1e-16_ohm_m2": 50.6}, "structure": {"cell": {"a": 9.424, "b": 9.605, "c": 10.165}, "sites": [["Y", "8l", 0, 0.3017, 0.2391], ["Y", "8m", 0.1894, 0, 0.1686], ["Y", "8n", 0.2769, 0.3226, 0], ["Ir", "4g", 0, 0.1661, 0], ["Ir", "4i", 0, 0, 0.3725], ["Ge", "2b", 0, 0.5, 0.5], ["Ge", "2d", 0.5, 0, 0.5]], "relaxed_in": "r²SCAN", "starting_structure": "a guess, made by putting other elements into a known structure and scaling its cell"}, "ground_state": {"method": "r²SCAN", "program": "dft", "energy_above_hull_meV_per_atom": 95, "magnetic_order": "none"}, "notes_on_the_results": {"notes": ["The plasma frequency is 1.91 eV along a, 1.80 along c and 1.66 along b, with a root mean square of 1.79. On their own k-mesh, these sums have 0.48 states per eV and atom at the Fermi level.", "The resistivity times λ is 34.9 × 10⁻¹⁶ Ω m² along a, 46.1 along c and 50.6 along b, with a harmonic mean of 42.8."]}, "run_times": {"this_property": ["r²SCAN single point with band energies, 10 runs (18 atoms, 96 k-points): from 10 s (bands at 38 k-points) to 2.4 min (bands at 591 k-points) on 16 vCPUs, summing to 12 min.", "BoltzTraP2, band interpolation and Boltzmann transport, 5 runs (18 atoms, 8 bands): from 2 s (216 irreducible k-points) to 13 s (1,530 irreducible k-points) on 4 vCPUs (AMD EPYC), summing to 25 s.", "Together these used 3.3 vCPU-hours."]}}